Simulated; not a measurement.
{"film": "amorphous In–Ga–Zn oxide (In:Ga:Zn = 1:1:2)", "defect": "one Cl in place of an O", "series": "Cl atoms in place of O in amorphous In–Ga–Zn oxide (In:Ga:Zn = 1:1:2), from site to site", "method": "Plane-wave PAW DFT in our DFT code, at the one k-point (¼, ¼, ¼) and at the film's own fixed lattice. r²SCAN found the structures, with the middle of a smooth cutoff at 330 eV in the searches and then at 540 eV. HSE06, DD-PBE0 and HISS are single points at those structures, at 510 eV. DD-PBE0 has 1/ε∞ = 0.28 of exact exchange, by the film's calculated ε∞, and HISS is a double range-separated hybrid. An even number of electrons was relaxed without spin, and then tested for a lower magnetic state in r²SCAN, but not in the hybrids. \"HSE06, relaxed\" is no single point, but has each structure converged again in HSE06. At each charge DFT relaxed starting structures about the site. Where a first round of those gave a form of the wanted sort, with an even number of electrons, a learned potential proposed more. The lowest form of that sort was taken, which needn't be the lowest in the cell. Where hops were searched, it then settled, step by step, into any lower minimum that it reaches with its charge kept, either over less than 0.2 eV or, if that minimum is no hop away, by a way no higher than its lowest hop. The film wasn't annealed about it. At +1 it's the ion Cl⁻ at the chosen O's site, or within 2.5 Å of it. At −1, r²SCAN searched for a form that traps two further electrons on metals, of which one lies within 4.2 Å of that site or of the ion. Where there is none, or the level (+1/−1) lies over the conduction edge, it's a shallow donor as far as this search shows, and any such trap is at most metastable. Its starts had the ion at or beside its site, so that form and level are for an ion that has had no time to diffuse away. Parting into a neutral vacancy and a distant ion is often lower, and is estimated apart, where both were calculated. That adds the vacancy's formation energy to that of the added ion that is its cell's lowest in r²SCAN, with no interaction or barrier. Charge 0 wasn't searched, since all three traps of one electron that we tested gave it to the band in a larger cell. A hop moves the defect by over 1.5 Å, or changes which anions are bonded to each other. It keeps its charge all the way, and in r²SCAN has a barrier back of at least 0.15 eV. Ways on which the charge leaves for a band weren't aimed at, and don't count. A move of under 2.5 Å counts only if the ion both loses a metal and gains one. Changing places with an O was hardly searched. A hop may only cross the void that it's in, and leaving that can take several times as much, so the lowest doesn't show how mobile it is. Its hops were aimed at places between the film's atoms. Most leave its own site vacant, though an O may move in. Those by way of a second vacancy, which may be far lower, weren't searched. A hop's barrier is r²SCAN's highest saddle over the start, with no zero-point energy or correction for images. Where it has several, those within 0.1 eV of that one were tested too, and some lower ones, as where its prefactor is large. Its rate adds the waiting time over any of them that lengthens the wait by a quarter or more in some method. An untested one may still be the slowest. A rate is along that one way, and counts no time in any minimum but the start. A hop's end may fall further. A single hop may be undone, so these aren't the activation energies of diffusion. Climbing-image nudged elastic bands (NEBs) ran towards the likeliest neighbouring minima. A saddle was sought at each hump, and any that converged was relaxed down both sides, until saddles, or NEBs with no hump, joined the two ends, or a few rounds had run. The lowest hops found are given, with each sort of end in turn. Rates are from harmonic transition-state theory with quantum modes and no thermal expansion, times Skodje and Truhlar's tunnelling factor for a parabolic barrier. A prefactor is one saddle's rate divided by exp(−barrier/kT), so it includes the zero-point energy, which the barrier leaves out. Every method's rate has r²SCAN's prefactor, in which any other mode within 15 cm⁻¹ of zero counts as 15. The modes are the whole cell's, at the lower cutoff. Structures and charges are r²SCAN's. A way that was still unjoined after a few rounds of NEBs was dropped, unless those put it under every joined hop, in which case more were run. In, Ga and Zn count as bonded to O, F or N within 2.65, 2.35 and 2.5 Å, and to Cl within 0.35 more. Two anions are bonded within 2.1 Å, or 2.3 with Cl. A metal's count of O leaves out an added O₂. Its bond to O is broken or made if it passes that length by 0.15 Å on both sides.", "film's_making": "The film is modelled by 8 cubic, periodic and stoichiometric cells of 162 atoms, with no surface and no hydrogen of their own. A learned potential cooled each from a melt, at 30 K/ps from 1,900 to 700 K, at no pressure. Most compositions were cooled more slowly, but those like this one then tend to crystallise. r²SCAN relaxed the cells to zero pressure, though a cube keeps a shear stress of about 1 GPa, and aged them: it put a vacancy (neutral, and +2) or a proton at each O, or a hydride beside each metal atom, relaxed, undid that and relaxed again, and kept any form that was over 0.04 eV lower with no O–O or metal–metal bond. A wider search can still find lower ones. A sputtered or ALD film isn't made so, and its structure may differ.", "known_errors": "At 14 sites of seven such defects in two compositions, r²SCAN's search was repeated with about twice the starts and paths. Two, of F and Cl in an O's place, found lower starts and hadn't ended. Of the others' 14 lowest barriers, eight stayed within 0.05 eV, and six fell, by 3 to 23%, so a lower hop is often missed. Converged again in cells four times as large, in r²SCAN at the lower cutoff, 13 barriers moved by 0.06 eV (root mean square; 4% of their mean), and one of them by about 20%. Another, which moves 26 atoms, didn't converge there. At the same structures, 94 r²SCAN barriers, none of them O₂'s, differed in VASP by 0.05 eV (root mean square; 4% of their mean), and the oxide ion's by 9%. Against the RPA at the same structures, 131 barriers of F, Cl, N₂ and the oxide ion differed by 8% in r²SCAN, 4% in HSE06, 5% in DD-PBE0 and 14% in HISS (root mean squares, over their mean of 1.3 eV). These defects' prefactors weren't tested, and nor was the harmonic approximation.", "lab_check": "We know of no measured barrier or rate that is surely this defect's, so these values are unchecked.", "cell": {"atoms": "In18 Ga18 Zn36 O90", "side_Å": 12.73, "film's_density_g/cm³": 5.67}, "site": "cell 8, site 133 (In2Zn2), an O that was chosen at random, apart from its cell's others", "charges": [{"charge": "+1", "start": {"it_is": "a chloride ion", "its_anions": [{"atom": "Cl", "its_metals_(and_how_many_O_each_has)": "Zn at 2.37 Å (4 O), In at 2.55 Å (5 O), Zn at 2.61 Å (4 O), In at 2.63 Å (5 O)", "Bader_charge_e": -0.64}]}, "search": "18 relaxations at neighbouring places, 8 NEBs and 9 saddles, some of which may be the same", "hops": [{"hop": "Cl moves to another place", "its_move_Å": 4.06, "its_metals": {"kept": "none", "lost": "In2Zn2", "gained": "Zn3"}, "from_its_site_at_the_start_and_the_end_Å": [0.2, 4.2], "an_O_ends_within_1_Å_of_where_it_was": false, "saddles_on_the_way": 1, "film's_change": {"furthest_move": "Cl by 4.06 Å", "move_over_0.5_Å": "1 Cl, 1 O and 2 Zn", "bonds_broken": "2 Zn–O", "bonds_made": "2 In–O and 2 Zn–O"}, "saddle": {"its_unstable_mode_moves_most": "Cl", "its_anions": [{"atom": "Cl", "its_metals_(and_how_many_O_each_has)": "Zn at 2.35 Å (3 O), Zn at 2.64 Å (3 O), Zn at 2.80 Å (4 O), In at 2.96 Å (5 O)", "Bader_charge_e": -0.68}], "atoms_within_3.5_Å_of_the_moving_Cl_xyz": "Cl 0.00 0.00 0.00; Zn -0.23 -1.19 2.02; Zn 0.51 -1.98 -1.67; Zn 2.60 -0.72 0.75; O 0.15 2.80 -0.28; In 0.34 1.96 -2.20; Zn -2.56 -0.41 -1.50; O 1.88 -2.31 -0.34; O 1.60 -0.77 2.44; Zn -2.09 2.16 -0.29; O -1.64 1.43 -2.13; O -1.30 -1.73 -2.16; O -0.67 -2.86 1.09; O 2.68 1.39 0.97; O -3.16 0.68 0.13; Ga 1.98 2.85 0.10", "imaginary_wavenumber_cm⁻¹": 52}, "end": {"it_is": "a chloride ion", "its_anions": [{"atom": "Cl", "its_metals_(and_how_many_O_each_has)": "Zn at 2.25 Å (3 O), Zn at 2.36 Å (3 O), Zn at 2.67 Å (4 O)", "Bader_charge_e": -0.65}]}, "end_over_the_start_eV": {"r²SCAN": 1.5, "HSE06": 1.47, "DD-PBE0": 1.44, "HISS": 1.32, "HSE06, relaxed": 1.47}, "barrier_eV": {"r²SCAN": 1.96, "HSE06": 1.93, "DD-PBE0": 1.91, "HISS": 1.85, "HSE06, relaxed": 1.93}, "barrier's_range_across_methods": {"eV": 0.11, "percent_of_their_mean": 6}, "zero-point_change_eV": 0.07, "rates": {"100 °C": {"prefactor_THz": 0.57, "log10_of_the_rate_per_second": {"r²SCAN": -14.8, "HSE06": -14.3, "DD-PBE0": -14.0, "HISS": -13.2, "HSE06, relaxed": -14.3}, "range_in_decades": 1.5}, "250 °C": {"prefactor_THz": 0.83, "log10_of_the_rate_per_second": {"r²SCAN": -7.0, "HSE06": -6.7, "DD-PBE0": -6.5, "HISS": -5.9, "HSE06, relaxed": -6.7}, "range_in_decades": 1.1}, "400 °C": {"prefactor_THz": 0.97, "log10_of_the_rate_per_second": {"r²SCAN": -2.7, "HSE06": -2.5, "DD-PBE0": -2.3, "HISS": -1.9, "HSE06, relaxed": -2.5}, "range_in_decades": 0.9}}}], "barriers_of_the_other_hops_that_were_found,_in_r²SCAN_at_the_lower_cutoff_eV": [2.42, 2.74]}], "note_on_the_runs": "A run of rough relaxations has up to four, with the time of all and the steps of the longest.", "run_times": ["rough r²SCAN relaxations of a search, in our DFT code, 5 runs (162 atoms): 314 to 1,066 s each on 4 vCPUs (AMD EPYC, Intel Xeon).", "rough r²SCAN bands, with their saddles and descents, in our DFT code, 8 runs (162 atoms): 536 to 2,488 s each on 4 vCPUs (AMD EPYC, Intel Xeon).", "r²SCAN saddle search and single point, in our DFT code (162 atoms): 620 s on 8 vCPUs (Intel Xeon).", "single points in HSE06, DD-PBE0, HISS, with the search for lower states, in our DFT code (162 atoms): 2,614 s on 16 vCPUs (Intel Xeon).", "HSE06 saddle search and single point, in our DFT code (162 atoms): 797 s on 16 vCPUs (AMD EPYC).", "r²SCAN relaxation and single point, in our DFT code (162 atoms): 442 s on 8 vCPUs (Intel Xeon).", "single points in HSE06, DD-PBE0, HISS, with the search for lower states, in our DFT code (162 atoms): 43 s on one H100.", "HSE06 relaxation and single point, in our DFT code (162 atoms): 23 s on one H100.", "the whole cell's rough r²SCAN force constants, by finite differences, in our DFT code, 2 runs (162 atoms): 187 to 193 s each on one H100."]}